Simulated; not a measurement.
{"property": "how strain changes a point defect's energies", "host": "polar orthorhombic HfO2", "formula": "HfO2", "defect": "Al on a site of Hf paired with a vacancy of O", "symbol": "Al_Hf–v_O", "method": "Plane-wave PAW DFT, in a supercell of 144 sites with one k-point away from Γ, Gaussian smearing of 0.01 eV and no symmetry, at 0 K and without vibrations, dispersion or spin–orbit coupling. Each charge starts from its own lowest site, structure and spin, which a search of many sites, rebonded shapes and random moves had found in r²SCAN and HSE06, without strain and with an older build. HSE06 relaxed the atoms to 0.005 eV/Å without strain, and to 0.01 at each strain of the series. DD-r²SCAN and r²SCAN each moved the atoms again, without strain. Each method has its own lattice and elastic constants, and its cutoff's middle is 510 eV in HSE06, 570 eV in DD-r²SCAN and 570 eV in r²SCAN. DD-r²SCAN is a dielectric-dependent global hybrid on r²SCAN, whose 21.2% of exact exchange is the inverse of r²SCAN's optical permittivity. Each relaxed cell was searched for lower electronic states, with an open shell's net spin held. A strained one starts from the unstrained structure and magnetic order, so another form may come lower under strain. Dipoles come from the stress less the perfect supercell's, averaged over the defect's own symmetry. Charged formation energies have Kumagai and Oba's correction, with r²SCAN's static permittivity and its slope in the strain. Their dipoles take the band edge's own slope, in place of the program's estimated offset.", "known_error": "Against measurements, and as a share of their mean size, HSE06 missed the volumes of 12 dopants in Si, Ge, GaAs and diamond by 20% on average, the pressure shifts of 16 levels in Si, Ge, GaAs and InP by 19%, and the traceless dipoles of 6 defects in Si and diamond by 26%, with every clear sign right. Most of those levels' shifts are largely the band's own. No other host was checked, and so no oxide or nitride.", "definitions": "Strain and stress are positive in tension. The conventional cell's a lies along x and its b in the plane of x and y, and tensors are listed as xx, yy, zz, yz, xz and xy. The elastic dipole is minus the formation energy's slope in the strain, with the atoms' chemical potentials fixed. The relaxation volume is that energy's slope in the pressure, where 1 Å³ is 6.24 meV/GPa. It's the crystal's change of volume at a fixed number of sites. An atom's listed neighbours are only its nearest, and may leave out bonds that are over about a tenth longer. So these volumes and the series leave out the new site that a vacancy's atom may take elsewhere, which its formation volume and enthalpy would include. A charged defect's values depend on where its electrons go, and have the Fermi level tied to the valence band's top unless they name the conduction band. Where a strain splits either edge, dipoles and slopes take its mean, while the series takes the highest valence state and the lowest conduction one. Under biaxial strain the crystal is a film on the named plane with a free face, and under uniaxial stress a bar along the named direction with free sides, both by linear elasticity. The values hold only for the printed form and its copies under the host's symmetry. Any form on an unlike site or along an unlike bond wasn't strained, though it can lie close in energy and have slopes of the other sign.", "notes": ["By the search it can also take the charge -3 and +2, at which it wasn't strained.", "All the methods share a supercell and k-point that needn't have the host's symmetry. Where an unpaired electron has nearly equal orbitals to choose from, that can pick one or turn the dipole."], "host_crystal": {"space_group": "Pca2_1", "a_b_c_Å": {"HSE06": [5.245, 5.034, 5.061], "DD-r²SCAN": [5.226, 5.017, 5.043], "r²SCAN": [5.246, 5.03, 5.059]}, "volume_per_atom_Å3": {"HSE06": 11.14, "DD-r²SCAN": 11.02, "r²SCAN": 11.12}, "bulk_modulus_GPa": {"HSE06": 222, "DD-r²SCAN": 235, "r²SCAN": 223}, "elastic_constants_in_HSE06_GPa": {"C11": 384, "C12": 146, "C13": 108, "C22": 425, "C23": 134, "C33": 416, "C44": 100, "C55": 93, "C66": 137}, "band_gap_eV": {"HSE06": 6.09, "DD-r²SCAN": 6.9, "r²SCAN": 4.94}, "gap_under_pressure_meV_per_GPa": {"HSE06": 8.8, "DD-r²SCAN": 11.3, "r²SCAN": 11.1}, "dipole_to_add_per_unit_charge_for_the_conduction_band_in_HSE06_eV": [-0.1, 2.9, 3.4, 0.0, 0.0, 0.0]}, "states": [{"charge": 1, "net_spin_μB": 0, "structure_in_HSE06": {"point_group_within_0.1_Å": "1", "in_words": "One Al has 5 O at 1.82 to 1.95 Å, and lies 0.57 Å from a site of Hf, which in the perfect crystal has 7 neighbours at a mean 2.15 Å. A site of O, which in the perfect crystal has 3 neighbours at a mean 2.10 Å, is empty, with 2 Hf at 2.33 to 2.35 Å and 1 Al at 2.53 Å from its middle. The host's other largest moves are O by 0.34 Å and O by 0.32 Å.", "nearest_atoms_Å": ["Al 0.63 -0.96 0.53", "O 1.61 -2.11 1.54", "O -0.92 -1.73 1.29", "O 1.68 0.28 -0.45", "O 0.79 0.21 2.02", "O 1.23 -2.09 -0.94", "O -1.32 2.97 -1.06", "Hf -0.04 2.05 -2.51", "Hf -2.57 2.00 0.28"]}, "Bader_charges_and_volumes_in_HSE06": "Al +2.57 e and 4.0 Å³; the perfect host's Hf +2.78 e and 9.7 Å³; the perfect host's O -1.39 e and 11.9 Å³", "elastic_dipole_eV": {"HSE06": [1.0, -3.6, 0.9, -0.3, 2.8, -6.0], "DD-r²SCAN": [-0.3, -4.1, 0.6, -0.4, 3.1, -6.1], "r²SCAN": [0.3, -3.4, 0.8, -0.5, 2.9, -5.6]}, "relaxation_volume_Å3": {"HSE06": -0.3, "DD-r²SCAN": -0.7, "r²SCAN": -0.4}, "relaxation_volume_with_the_Fermi_level_at_the_conduction_band_Å3": {"HSE06": 1.2, "DD-r²SCAN": 1.1, "r²SCAN": 1.3}, "slopes_of_the_formation_energy": {"meV_per_%_of_biaxial_strain": {"(0 0 1)": {"HSE06": 31, "DD-r²SCAN": 48, "r²SCAN": 36}}, "meV_per_%_of_strain_under_uniaxial_stress": {"[1 0 0]": {"HSE06": -19, "DD-r²SCAN": -9, "r²SCAN": -12}}}}, {"charge": 0, "net_spin_μB": 1, "structure_in_HSE06": {"point_group_within_0.04_Å": "1", "in_words": "One Al has 6 O at 1.91 to 2.12 Å, and lies 0.25 Å from a site of Hf, which in the perfect crystal has 7 neighbours at a mean 2.15 Å. A site of O, which in the perfect crystal has 4 neighbours at a mean 2.18 Å, is empty, with 3 Hf at 2.15 to 2.24 Å and 1 Al at 2.50 Å from its middle. The host's other largest moves are O by 0.45 Å. The largest moments, in μB, are 0.30 on Hf, 0.23 on Hf and 0.18 on Hf.", "nearest_atoms_Å": ["Al 0.87 0.56 0.70", "O -0.16 1.93 -0.15", "O 1.24 1.42 2.36", "O 1.39 -0.68 -0.69", "O 2.43 1.44 -0.08", "O -0.60 -0.50 1.56", "O 1.97 -0.89 1.79", "Hf -1.95 -1.94 0.56", "Hf -2.29 0.43 -1.98", "Hf 0.38 -1.95 -1.94"]}, "Bader_charges_and_volumes_in_HSE06": "Al +2.59 e and 3.5 Å³", "elastic_dipole_eV": {"HSE06": [-5.6, -10.1, -13.6, 4.3, 4.3, 2.9], "DD-r²SCAN": [-6.6, -10.7, -14.4, 4.6, 4.3, 3.3], "r²SCAN": [-5.9, -9.9, -13.8, 4.3, 4.3, 3.2]}, "relaxation_volume_Å3": {"HSE06": -7.0, "DD-r²SCAN": -7.2, "r²SCAN": -7.1}, "slopes_of_the_formation_energy": {"meV_per_%_of_biaxial_strain": {"(0 0 1)": {"HSE06": 78, "DD-r²SCAN": 87, "r²SCAN": 75}}, "meV_per_%_of_strain_under_uniaxial_stress": {"[1 0 0]": {"HSE06": 4, "DD-r²SCAN": 8, "r²SCAN": 6}}}}, {"charge": -1, "net_spin_μB": 0, "structure_in_HSE06": {"point_group_within_0.1_Å": "1", "in_words": "One Al has 6 O at 1.91 to 2.13 Å, and lies 0.24 Å from a site of Hf, which in the perfect crystal has 7 neighbours at a mean 2.15 Å. A site of O, which in the perfect crystal has 4 neighbours at a mean 2.18 Å, is empty, with 3 Hf at 2.05 to 2.13 Å and 1 Al at 2.49 Å from its middle. The host's other largest moves are O by 0.34 Å.", "nearest_atoms_Å": ["Al 0.86 0.56 0.70", "O -0.14 1.94 -0.14", "O 1.25 1.42 2.35", "O 1.49 -0.73 -0.66", "O 2.43 1.44 -0.10", "O -0.59 -0.48 1.59", "Hf -2.22 0.35 -1.95", "Hf -1.92 -1.87 0.47", "O 1.97 -0.89 1.81", "Hf 0.32 -1.89 -1.88"]}, "Bader_charges_and_volumes_in_HSE06": "Al +2.59 e and 3.5 Å³", "elastic_dipole_eV": {"HSE06": [-6.2, -8.3, -10.6, 4.5, 4.4, 3.5], "DD-r²SCAN": [-6.9, -8.7, -11.1, 4.8, 4.5, 3.8], "r²SCAN": [-6.3, -8.0, -10.7, 4.6, 4.4, 3.7]}, "relaxation_volume_Å3": {"HSE06": -6.0, "DD-r²SCAN": -6.1, "r²SCAN": -6.0}, "relaxation_volume_with_the_Fermi_level_at_the_conduction_band_Å3": {"HSE06": -7.4, "DD-r²SCAN": -7.9, "r²SCAN": -7.8}, "slopes_of_the_formation_energy": {"meV_per_%_of_biaxial_strain": {"(0 0 1)": {"HSE06": 83, "DD-r²SCAN": 90, "r²SCAN": 79}}, "meV_per_%_of_strain_under_uniaxial_stress": {"[1 0 0]": {"HSE06": 20, "DD-r²SCAN": 23, "r²SCAN": 20}}}}], "levels": [{"transition": "(+1/0)", "notes": ["These charges' lowest forms are different centres, on unlike sites, along unlike axes or with their parts exchanged. So this level and its shifts hold only if the defect can move from one to the other."], "above_the_valence_band_eV": {"HSE06": 4.14, "DD-r²SCAN": 4.45, "r²SCAN": 3.22}, "growth_of_its_distance_from_the_valence_band_meV_per_GPa": {"HSE06": -42, "DD-r²SCAN": -40, "r²SCAN": -41}, "growth_of_its_distance_from_the_conduction_band_meV_per_GPa": {"HSE06": 51, "DD-r²SCAN": 52, "r²SCAN": 53}}, {"transition": "(0/-1)", "above_the_valence_band_eV": {"HSE06": 4.42, "DD-r²SCAN": 4.91, "r²SCAN": 3.66}, "growth_of_its_distance_from_the_valence_band_meV_per_GPa": {"HSE06": 6, "DD-r²SCAN": 7, "r²SCAN": 7}, "growth_of_its_distance_from_the_conduction_band_meV_per_GPa": {"HSE06": 3, "DD-r²SCAN": 4, "r²SCAN": 4}}], "agreement_of_the_methods": "Each of the defect's volumes and slopes has 3 methods. Of the 15 that aren't close to zero, they agree on every sign, and their range is a median 15% of the largest size. They agree on the order of the charges' volumes.", "series_in_HSE06": {"hydrostatic_pressure": {"volume_change_%": [-1.5, 0.0, 1.5], "pressure_GPa": [3.48, 0.0, -3.15], "band_gap_eV": [6.121, 6.085, 6.062], "charge_+1": {"change_in_formation_energy_meV": [-21, 0, -14], "the_same_at_the_conduction_band_meV": [14, 0, -38], "mean_distance_from_Al_to_its_5_nearest_O_Å": [1.889, 1.89, 1.892], "mean_distance_from_an_empty_site_of_O_to_its_neighbours_Å": [2.381, 2.404, 2.427]}, "charge_0": {"change_in_formation_energy_meV": [-157, 0, 131], "mean_distance_from_Al_to_its_6_nearest_O_Å": [1.963, 1.972, 1.98], "mean_distance_from_an_empty_site_of_O_to_its_neighbours_Å": [2.25, 2.263, 2.275]}, "charge_-1": {"change_in_formation_energy_meV": [-136, 0, 114], "mean_distance_from_Al_to_its_6_nearest_O_Å": [1.973, 1.98, 1.987], "mean_distance_from_an_empty_site_of_O_to_its_neighbours_Å": [2.172, 2.184, 2.194]}, "(+1/0)_between_different_centres_above_the_valence_band_eV": [4.003, 4.139, 4.284], "(0/-1)_above_the_valence_band_eV": [4.445, 4.424, 4.408]}, "biaxial_strain_on_(0 0 1)": {"strain_%": [-2.0, -1.0, 0.0, 1.0, 2.0], "stress_GPa": [-10.51, -5.04, 0.0, 4.52, 8.34], "volume_change_per_unit_strain": 1.42, "band_gap_eV": [6.093, 6.098, 6.085, 6.081, 6.102], "rise_of_the_valence_top_beyond_its_mean_slope_meV": [17, -2, 0, -3, -18], "charge_+1": {"change_in_formation_energy_meV": [-157, -61, 0, -2, -77], "the_same_at_the_conduction_band_meV": [-150, -49, 0, -6, -61], "mean_distance_from_Al_to_its_5_nearest_O_Å": [1.896, 1.892, 1.89, 1.889, 1.887], "mean_distance_from_an_empty_site_of_O_to_its_neighbours_Å": [2.354, 2.379, 2.404, 2.429, 2.453]}, "charge_0": {"change_in_formation_energy_meV": [-254, -103, 0, 52, 54], "mean_distance_from_Al_to_its_6_nearest_O_Å": [1.957, 1.965, 1.972, 1.979, 1.988], "mean_distance_from_an_empty_site_of_O_to_its_neighbours_Å": [2.238, 2.251, 2.263, 2.273, 2.283]}, "charge_-1": {"change_in_formation_energy_meV": [-285, -108, 0, 56, 54], "mean_distance_from_Al_to_its_6_nearest_O_Å": [1.967, 1.975, 1.98, 1.985, 1.993], "mean_distance_from_an_empty_site_of_O_to_its_neighbours_Å": [2.162, 2.173, 2.184, 2.192, 2.197]}, "(+1/0)_between_different_centres_above_the_valence_band_eV": [4.043, 4.097, 4.139, 4.193, 4.271], "(0/-1)_above_the_valence_band_eV": [4.393, 4.419, 4.424, 4.429, 4.425]}, "uniaxial_stress_along_[1 0 0]": {"strain_%": [-1.0, 0.0, 1.0], "stress_GPa": [-3.36, 0.0, 3.11], "volume_change_per_unit_strain": 0.54, "band_gap_eV": [6.071, 6.085, 6.102], "charge_+1": {"change_in_formation_energy_meV": [6, 0, -34], "the_same_at_the_conduction_band_meV": [-8, 0, -17], "mean_distance_from_Al_to_its_5_nearest_O_Å": [1.893, 1.89, 1.887], "mean_distance_from_an_empty_site_of_O_to_its_neighbours_Å": [2.392, 2.404, 2.415]}, "charge_0": {"change_in_formation_energy_meV": [-15, 0, -6], "mean_distance_from_Al_to_its_6_nearest_O_Å": [1.972, 1.972, 1.971], "mean_distance_from_an_empty_site_of_O_to_its_neighbours_Å": [2.258, 2.263, 2.267]}, "charge_-1": {"change_in_formation_energy_meV": [-31, 0, 10], "mean_distance_from_Al_to_its_6_nearest_O_Å": [1.981, 1.98, 1.979], "mean_distance_from_an_empty_site_of_O_to_its_neighbours_Å": [2.179, 2.184, 2.187]}, "(+1/0)_between_different_centres_above_the_valence_band_eV": [4.118, 4.139, 4.167], "(0/-1)_above_the_valence_band_eV": [4.408, 4.424, 4.441]}}, "run_times": ["HSE06 relaxation and search for lower states of the perfect supercell, in the DFT code (144 atoms): 43 s on one H200.", "HSE06 relaxation and search for lower states, in the DFT code, 3 runs (143 atoms): 42 to 48 s each on one H200.", "HSE06 relaxations and searches for lower states under strain of the perfect supercell, in the DFT code, 3 runs (144 atoms): 71 to 142 s each on one H200.", "HSE06 relaxations and searches for lower states under strain, in the DFT code, 3 runs (143 atoms): 214 to 307 s each on one H200.", "DD-r²SCAN relaxation and search for lower states of the perfect supercell, in the DFT code (144 atoms): 57 s on one H100.", "DD-r²SCAN relaxation and search for lower states, in the DFT code, 3 runs (143 atoms): 58 to 66 s each on one H200.", "r²SCAN relaxation and search for lower states of the perfect supercell, in the DFT code (144 atoms): 171 s on 16 vCPUs (AMD EPYC).", "r²SCAN relaxation and search for lower states, in the DFT code, 3 runs (143 atoms): 137 to 379 s each on 16 vCPUs (AMD EPYC)."]}